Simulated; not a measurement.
{"formula": "RhPt3Sn4", "space_group": "P2/m", "property": "Bader charges", "method": {"name": "r²SCAN, with Bader's analysis of the density", "program": "our DFT code", "known_error": "In our tests on over 100 crystals, our DFT code's and VASP's mean charges of an element differed by 0.01 e in the median, and by about 0.3 e at most, in perchlorates, where our DFT code's match a calculation with all the electrons."}, "notes": ["Sites are numbered by element in the order of the structure's list, and are given only where an element's atoms differ by 0.05 e or more.", "A Bader charge is not an oxidation state: in a salt it's usually smaller, and in an alloy it also counts how the atoms share the space.", "Our own script averages the atoms' charges, and gives any maximum of the density on a bond between two like atoms of a non-metal or metalloid to those atoms.", "Electrons between the atoms, as in an electride, count as an atom's unless the density has a maximum there.", "The values leave out spin–orbit coupling."], "values": {"mean_charges_e": {"Rh": -0.66, "Pt": -0.94, "Sn": 0.87}, "charges_of_unlike_sites_e": {"Pt1": -1.0, "Pt2": -0.91, "Pt3": -0.91}, "mean_basin_volumes_Å3": {"Rh": 19.2, "Pt": 22.3, "Sn": 18.4}}, "structure": {"cell": {"a": 5.521, "b": 4.09, "c": 7.078, "beta": 90.06}, "sites": [["Rh", "1a", 0, 0, 0], ["Pt", "1d", 0.5, 0, 0], ["Pt", "1f", 0, 0.5, 0.5], ["Pt", "1h", 0.5, 0.5, 0.5], ["Sn", "2m", 0.2482, 0, 0.3287], ["Sn", "2n", 0.2435, 0.5, 0.8392]], "relaxed_in": "r²SCAN", "starting_structure": "a guess, made by putting other elements into another crystal's structure, and relaxing or resizing it with learned potentials"}, "ground_state": {"method": "r²SCAN", "program": "our DFT code", "energy_above_hull_meV_per_atom": 0, "magnetic_order": "none"}, "run_times": {"this_property": ["Our DFT code, r²SCAN single point with Bader charges (8 atoms, 540 k-points): 14 s on 16 vCPUs (AMD EPYC)."]}}